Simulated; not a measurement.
{"series": "Local modes of C_O–C_O in Hf₀.₅Zr₀.₅O₂ in hafnia's polar orthorhombic form, with Hf and Zr in alternate (001) planes, by charge", "what_changes": "the charge", "about": "These values are gathered from the members' own records, and the series may have further members that aren't given here. A pair of members is compared in the methods that have both. The methods disagree on it if two put it in opposite orders, each by more than any stated margin, and it's otherwise too close to tell if one is within that margin. Signs are counted likewise. A percentage is null where the mean size is within the margin. Agreement between methods doesn't show that they're right.", "quantities": [{"quantity": "the harmonic wavenumber of the highest local vibrational mode of the defect's light atoms and their neighbours, in cm⁻¹", "methods_and_checks": ["Plane-wave PAW DFT in VASP, by finite displacements, in cells of 64 to 224 sites. Each method relaxes the defect itself, on one fixed lattice. A mode counts as local only outside the host's phonon bands, so a defect with none may still vibrate faster than one whose mode lies in a gap between them. Another method's value is for the mode that is highest in r²SCAN, though it may not be that method's own highest. It's r²SCAN's value times their ratio, which may be from a smaller cell or fewer k-points. A small v is a vacancy. For modes of heavier atoms, r²SCAN passed a check against 45 measured lines in semiconductors, with none in an oxide. It found no mode for one. Its harmonic values of the rest were 2.0% off on average and 9% at worst, and its changes between defects in one host were 8% off, with the right sign in 269 of the 270 that were over 3%. HSE06 was about 2% off, and PBEsol and RPBE 3 to 4% too low."], "members": [{"member": "-2", "note": "In r²SCAN it lies 28% above the host's phonon bands. The light atom with the largest share is C (52%), which is nearest to C at 1.51 Å and Zr at 2.15 Å.", "r²SCAN": 1001.0, "HSE06": 1026.0, "PBEsol": 1029.0, "RPBE": 1009.0}, {"member": "0", "note": "In r²SCAN it lies 79% above the host's phonon bands. The light atom with the largest share is C (51%), which is nearest to C at 1.36 Å and Zr at 2.18 Å.", "r²SCAN": 1402.0, "HSE06": 1437.0, "PBEsol": 1387.0, "RPBE": 1378.0}, {"member": "+2", "note": "In r²SCAN it lies 142% above the host's phonon bands. The light atom with the largest share is C (50%), which is nearest to C at 1.25 Å and Hf at 2.31 Å.", "r²SCAN": 1897.0, "HSE06": 1948.0, "PBEsol": 1843.0, "RPBE": 1848.0}, {"member": "+4", "note": "In r²SCAN it lies 91% above the host's phonon bands. The light atom with the largest share is C (58%), which is nearest to C at 1.34 Å and O at 1.36 Å. Its form may be metastable in r²SCAN.", "r²SCAN": 1498.0, "HSE06": 1529.0, "PBEsol": 1470.0, "RPBE": 1473.0}], "agreement": {"margin": 10.0, "all methods": {"on_each_member's_sign": {"agree": 4, "disagree": 0}, "on_each_pair's_order": {"agree": 6, "disagree": 0}}, "HSE06 against r²SCAN": {"on_each_member's_sign": {"agree": 4, "disagree": 0}, "on_each_pair's_order": {"agree": 6, "disagree": 0}, "mean_difference": 35.5, "mean_absolute_difference_as_percent_of_the_mean_size": 2.4, "mean_absolute_difference_in_changes_between_members_as_percent_of_their_mean_size": 2.9}, "PBEsol against r²SCAN": {"on_each_member's_sign": {"agree": 4, "disagree": 0}, "on_each_pair's_order": {"agree": 6, "disagree": 0}, "mean_difference": -17.2, "mean_absolute_difference_as_percent_of_the_mean_size": 2.2, "mean_absolute_difference_in_changes_between_members_as_percent_of_their_mean_size": 9.3}, "RPBE against r²SCAN": {"on_each_member's_sign": {"agree": 4, "disagree": 0}, "on_each_pair's_order": {"agree": 6, "disagree": 0}, "mean_difference": -22.5, "mean_absolute_difference_as_percent_of_the_mean_size": 1.8, "mean_absolute_difference_in_changes_between_members_as_percent_of_their_mean_size": 6.2}}}]}